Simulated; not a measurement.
{"series": "Ordered monolayers: R–SO₃H → RSO₃* + H*; bare monoclinic ZrO₂(001); 2.48 molecules per nm²", "what_changes": "the tail", "about": "These values are gathered from the members' own records, and the series may have further members that aren't given here. A pair of members is compared in the methods that have both. The methods disagree on it if two put it in opposite orders, each by more than any stated margin, and it's otherwise too close to tell if one is within that margin. Signs are counted likewise. A percentage is null where the mean size is within the margin. Agreement between methods doesn't show that they're right.", "quantities": [{"quantity": "the energy of the equation, per molecule, in eV", "methods_and_checks": ["Plane-wave PAW DFT in VASP 6.6.1, at 0 K with no vibrations. rev-vdW-DF2 relaxed the structures, and r²SCAN+rVV10, optB88-vdW and BEEF-vdW are single points on those. These calculations missed our marks against measured monolayers, as their changes of work function are off by 69 to 87%, mostly too negative, and their energies are unchecked. A second, harder search of 55 random layers found a packing over 0.1 eV lower for 3 of them, by up to 0.3 eV (16%). It moved their changes of work function, which depend strongly on the packing, by about 0.14 eV (12%) on average, and by up to 1.6 eV."], "members": [{"member": "R = butyl", "note": "One of the face's O has moved by 2.1 Å under the layer, and the values include that change of the face.", "rev-vdW-DF2": -2.94, "r²SCAN+rVV10": -3.26, "optB88-vdW": -3.24, "BEEF-vdW": -2.44}, {"member": "R = phenyl", "note": "One of the face's O has moved by 2.0 Å under the layer, and the values include that change of the face.", "rev-vdW-DF2": -2.91, "r²SCAN+rVV10": -3.24, "optB88-vdW": -3.22, "BEEF-vdW": -2.39}, {"member": "R = octyl", "note": "One of the face's O has moved by 2.2 Å under the layer, and the values include that change of the face.", "rev-vdW-DF2": -3.28, "r²SCAN+rVV10": -3.58, "optB88-vdW": -3.7, "BEEF-vdW": -2.77}, {"member": "R = 1H,1H,2H,2H-perfluorodecyl", "note": "One of the face's O has moved by 2.1 Å under the layer, and the values include that change of the face.", "rev-vdW-DF2": -3.39, "r²SCAN+rVV10": -3.83, "optB88-vdW": -3.99, "BEEF-vdW": -3.09}, {"member": "R = dodecyl", "note": "One of the face's O has moved by 2.1 Å under the layer, and the values include that change of the face.", "rev-vdW-DF2": -3.56, "r²SCAN+rVV10": -3.85, "optB88-vdW": -4.1, "BEEF-vdW": -3.01}, {"member": "R = octadecyl", "note": "One of the face's O has moved by 2.2 Å under the layer, and the values include that change of the face.", "rev-vdW-DF2": -4.06, "r²SCAN+rVV10": -4.34, "optB88-vdW": -4.81, "BEEF-vdW": -3.45}], "agreement": {"margin": 0.1, "all methods": {"on_each_member's_sign": {"agree": 6, "disagree": 0}, "on_each_pair's_order": {"agree": 13, "disagree": 0, "too_close_to_tell": 2}}, "r²SCAN+rVV10 against rev-vdW-DF2": {"on_each_member's_sign": {"agree": 6, "disagree": 0}, "on_each_pair's_order": {"agree": 13, "disagree": 0, "too_close_to_tell": 2}, "mean_difference": -0.327, "mean_absolute_difference_as_percent_of_the_mean_size": 9.7, "mean_absolute_difference_in_changes_between_members_as_percent_of_their_mean_size": 12.2}, "optB88-vdW against rev-vdW-DF2": {"on_each_member's_sign": {"agree": 6, "disagree": 0}, "on_each_pair's_order": {"agree": 14, "disagree": 0, "too_close_to_tell": 1}, "mean_difference": -0.487, "mean_absolute_difference_as_percent_of_the_mean_size": 14.5, "mean_absolute_difference_in_changes_between_members_as_percent_of_their_mean_size": 42.0}, "BEEF-vdW against rev-vdW-DF2": {"on_each_member's_sign": {"agree": 6, "disagree": 0}, "on_each_pair's_order": {"agree": 13, "disagree": 0, "too_close_to_tell": 2}, "mean_difference": 0.498, "mean_absolute_difference_as_percent_of_the_mean_size": 14.8, "mean_absolute_difference_in_changes_between_members_as_percent_of_their_mean_size": 22.2}}}, {"quantity": "the change of work function, in eV", "methods_and_checks": ["Plane-wave PAW DFT in VASP 6.6.1, at 0 K with no vibrations. rev-vdW-DF2 relaxed the structures, and r²SCAN+rVV10, optB88-vdW and BEEF-vdW are single points on those. These calculations missed our marks against measured monolayers, as their changes of work function are off by 69 to 87%, mostly too negative, and their energies are unchecked. A second, harder search of 55 random layers found a packing over 0.1 eV lower for 3 of them, by up to 0.3 eV (16%). It moved their changes of work function, which depend strongly on the packing, by about 0.14 eV (12%) on average, and by up to 1.6 eV."], "members": [{"member": "R = butyl", "note": "One of the face's O has moved by 2.1 Å under the layer, and the values include that change of the face.", "rev-vdW-DF2": -1.34, "r²SCAN+rVV10": -1.34, "optB88-vdW": -1.35, "BEEF-vdW": -1.28}, {"member": "R = phenyl", "note": "One of the face's O has moved by 2.0 Å under the layer, and the values include that change of the face.", "rev-vdW-DF2": -1.29, "r²SCAN+rVV10": -1.29, "optB88-vdW": -1.3, "BEEF-vdW": -1.24}, {"member": "R = octyl", "note": "One of the face's O has moved by 2.2 Å under the layer, and the values include that change of the face.", "rev-vdW-DF2": -1.39, "r²SCAN+rVV10": -1.38, "optB88-vdW": -1.39, "BEEF-vdW": -1.32}, {"member": "R = 1H,1H,2H,2H-perfluorodecyl", "note": "One of the face's O has moved by 2.1 Å under the layer, and the values include that change of the face.", "rev-vdW-DF2": -0.58, "r²SCAN+rVV10": -0.56, "optB88-vdW": -0.58, "BEEF-vdW": -0.51}, {"member": "R = dodecyl", "note": "One of the face's O has moved by 2.1 Å under the layer, and the values include that change of the face.", "rev-vdW-DF2": -1.39, "r²SCAN+rVV10": -1.38, "optB88-vdW": -1.39, "BEEF-vdW": -1.32}, {"member": "R = octadecyl", "note": "One of the face's O has moved by 2.2 Å under the layer, and the values include that change of the face.", "rev-vdW-DF2": -1.37, "r²SCAN+rVV10": -1.36, "optB88-vdW": -1.37, "BEEF-vdW": -1.3}], "agreement": {"margin": 0.3, "all methods": {"on_each_member's_sign": {"agree": 6, "disagree": 0}, "on_each_pair's_order": {"agree": 5, "disagree": 0, "too_close_to_tell": 10}}, "r²SCAN+rVV10 against rev-vdW-DF2": {"on_each_member's_sign": {"agree": 6, "disagree": 0}, "on_each_pair's_order": {"agree": 5, "disagree": 0, "too_close_to_tell": 10}, "mean_difference": 0.00833, "mean_absolute_difference_as_percent_of_the_mean_size": 0.7, "mean_absolute_difference_in_changes_between_members_as_percent_of_their_mean_size": null}, "optB88-vdW against rev-vdW-DF2": {"on_each_member's_sign": {"agree": 6, "disagree": 0}, "on_each_pair's_order": {"agree": 5, "disagree": 0, "too_close_to_tell": 10}, "mean_difference": -0.00333, "mean_absolute_difference_as_percent_of_the_mean_size": 0.3, "mean_absolute_difference_in_changes_between_members_as_percent_of_their_mean_size": null}, "BEEF-vdW against rev-vdW-DF2": {"on_each_member's_sign": {"agree": 6, "disagree": 0}, "on_each_pair's_order": {"agree": 5, "disagree": 0, "too_close_to_tell": 10}, "mean_difference": 0.065, "mean_absolute_difference_as_percent_of_the_mean_size": 5.3, "mean_absolute_difference_in_changes_between_members_as_percent_of_their_mean_size": null}}}]}